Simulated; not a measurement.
{"formula": "PdIrTe4", "space_group": "P2/m", "property": "plasma frequency and Fermi velocity", "method": {"name": "r²SCAN+rVV10", "program": "The DFT code and BoltzTraP2 26.3.1", "known_error": "In our tests on 28 metals, its plasma frequencies missed the measured ones by 13% in the median and were mostly too high, most of all in the magnets Fe and FeSn, at 1.7 and 2.6 times the measured."}, "notes": ["BoltzTraP2 interpolated the bands from 2771 irreducible k-points. The sums over the Fermi surface are at 300 K, without spin–orbit coupling. The plasma frequency is Drude's, unscreened. All electrons are taken to have one mean free path λ, which isn't calculated. Correlations that make electrons heavier are left out."], "values": {"plasma_frequency_eV": 4.1, "rms_fermi_velocity_1e5_m_per_s": 7.12, "resistivity_times_mean_free_path_1e-16_ohm_m2": 22.0, "lowest_plasma_frequency_eV": 3.24, "highest_plasma_frequency_eV": 4.73, "resistivity_times_mean_free_path_along_best_axis_1e-16_ohm_m2": 16.5, "resistivity_times_mean_free_path_along_worst_axis_1e-16_ohm_m2": 33.5}, "structure": {"cell": {"a": 5.288, "b": 4.011, "c": 6.95, "beta": 91.17}, "sites": [["Pd", "1a", 0, 0, 0], ["Ir", "1f", 0, 0.5, 0.5], ["Te", "2m", 0.2611, 0, 0.3502], ["Te", "2n", 0.2495, 0.5, 0.8333]], "relaxed_in": "r²SCAN+rVV10", "starting_structure": "a guess, made by putting other elements into another crystal's structure, and relaxing or resizing it with learned potentials"}, "ground_state": {"method": "r²SCAN+rVV10", "program": "dft", "energy_above_hull_meV_per_atom": 1, "magnetic_order": "none"}, "notes_on_the_results": {"notes": ["The plasma frequency is 4.73 eV at 20° from the normal to the ab plane, 4.20 along b and 3.24 at 20° from a, with a root mean square of 4.10. On their own k-mesh, these sums have 0.31 states per eV and atom at the Fermi level.", "The resistivity times λ is 16.5 × 10⁻¹⁶ Ω m² at 15° from [101], 21.9 along b and 33.5 at 21° from a, with a harmonic mean of 22.0."]}, "run_times": {"this_property": ["r²SCAN+rVV10 single point with band energies, 8 runs (6 atoms, 320 k-points): from 7 s (bands at 140 k-points) to 24 s (bands at 1,385 k-points) on 16 vCPUs (AMD EPYC), summing to 1.8 min.", "BoltzTraP2, band interpolation and Boltzmann transport, 4 runs (6 atoms, 4 bands): from 5 s (140 irreducible k-points) to 45 s (2,771 irreducible k-points) on 4 vCPUs (AMD EPYC), summing to 66 s.", "Together these used 33 vCPU-minutes."]}}